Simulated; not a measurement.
{"formula": "Cu6GaSi", "space_group": "Pmm2", "property": "orbital make-up of the electronic states", "method": {"name": "r²SCAN, with Löwdin's projections of the states", "program": "our DFT code", "known_error": "In our tests on 61 crystals, our DFT code and VASP agreed within 0.05 eV on a centre and 1 point on a share nine times in ten, but another choice of orbitals often changes a share by 10 to 60% of itself, and typically moves a centre by 0.1 eV, or by 0.3 for an early metal's d and 0.7 for a metal's p."}, "notes": ["Our DFT code projects the states on free atoms' orbitals, made orthogonal by Löwdin's method, and our own script averages over energy, so counts and shares are approximate.", "A shell's centre is the mean energy of the middle 80% of its filled states, over all its element's atoms, and its marks are the means around their 10% and 90% points. Its count includes its share of the bonds, so a formally empty shell has one too.", "Energies are from the Fermi level, and states are counted down to −12 eV, or −17 for Ga 4s, Ga 4p and Si 3p. A shell may have gaps between its marks, so its centre is a mean and needn't be a level. Weight in a distant band can pull a mark far out, and the centre too.", "Densities of states are of both spins, and are converged to about 5%, except beside narrow peaks and in dips. Those at the Fermi level are averaged over about 0.1 eV, so beside a steep edge they take in its tail.", "The rest of the states lies in shells that aren't named, such as most elements' outer s, or in no orbital, as between the atoms. Most metals' empty p shells aren't projected on, so their neighbours' counts and shares take in part of that weight."], "structure": {"cell": {"a": 4.126, "b": 5.158, "c": 4.464}, "sites": [["Cu", "1a", 0, 0, 0], ["Cu", "1d", 0.5, 0.5, 0.3214], ["Cu", "2g", 0, 0.2439, 0.487], ["Cu", "2h", 0.5, 0.2457, 0.8193], ["Ga", "1b", 0, 0.5, 0.9763], ["Si", "1c", 0.5, 0, 0.3255]], "relaxed_in": "r²SCAN", "starting_structure": "a guess, made by putting other elements into a known structure and scaling its cell"}, "values": {"filled_shells": {"Cu 3d": {"electrons_per_atom": 9.7, "centre_eV": -3.52, "lower_mark_eV": -5.0, "upper_mark_eV": -2.3}, "Ga 4s": {"electrons_per_atom": 1.3, "centre_eV": -7.4, "lower_mark_eV": -9.9, "upper_mark_eV": -1.5}, "Ga 4p": {"electrons_per_atom": 2.9, "centre_eV": -4.05, "lower_mark_eV": -7.7, "upper_mark_eV": -0.6}, "Si 3p": {"electrons_per_atom": 3.4, "centre_eV": -4.47, "lower_mark_eV": -7.5, "upper_mark_eV": -0.8}}, "states_at_the_fermi_level_per_eV_per_atom": 0.28, "mean_states_per_eV_per_atom_in_ranges_from_the_fermi_level": {"−1.5 to 0 eV": 0.34, "−0.3 to 0 eV": 0.31, "0 to 0.3 eV": 0.26, "0 to 1.5 eV": 0.21}, "shares_at_the_fermi_level_percent": {"Cu 3d": 28, "Ga 4p": 20, "Si 3p": 18, "Ga 4s": 4, "the rest": 30}, "states_at_the_fermi_level_per_eV_per_atom_of_its_element": {"Cu 3d": 0.11, "Ga 4s": 0.085, "Ga 4p": 0.44, "Si 3p": 0.4}}, "ground_state": {"method": "r²SCAN", "program": "our DFT code", "energy_above_hull_meV_per_atom": 10, "magnetic_order": "none"}, "notes_on_the_results": {"notes": ["Within 1.5 eV of the Fermi level the density of states, per eV and atom and averaged over about 0.1 eV, is highest (0.43) at the lower end of that range. Within 1.5 eV of the Fermi level it is lowest (0.17) at the upper end of that range."]}, "run_times": {"this_property": ["Our DFT code, r²SCAN single point with density of states (8 atoms, 504 k-points, 3,120-point k-mesh for the density of states): 32 s on 16 vCPUs (AMD EPYC)."]}}